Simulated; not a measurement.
{"subject": "Segregation of Sc to the Σ19 (116)[1-10] symmetric tilt boundary of Mo (bcc)", "series": ["Guests at the Σ19 (116)[1-10] symmetric tilt boundary of Mo (bcc), in which the guest changes", "Sc at the grain boundaries of Mo (bcc), in which the boundary changes", "Sc at the Σ19 (116)[1-10] symmetric tilt boundary of bcc metals, in which the host changes"], "method": "Plane-wave PAW r²SCAN, at a cutoff of 450 eV, with no spin–orbit coupling, zero-point energy or entropy. The periodic cell has 108 sites and one guest for every 0.61 nm² of the boundary, 8.2 Å from its images. Its size is fixed, and its second boundary, whose atoms are held, is 14.1 Å away. The learned potential PET-MAD proposed forms at the boundary from 30 starts. r²SCAN relaxed 7 of those forms, mostly the likeliest to be lowest. The perfect crystal, in a cell of 128 sites, was searched likewise. The starts had the guest both on sites and in holes, and an atom that it replaces goes to the perfect crystal. A guest beside a vacancy wasn't tried, and a large one may lie lower there. Relaxations ran to 0.015 eV/Å, looser than the program's default, on 6 k-points with a Gaussian smearing of 0.25 eV. Each energy is a single point on 32 k-points, at a smearing of 0.15 eV, with a search for lower electronic states, extrapolated to no smearing. In those the program solves a few k-points and interpolates to the rest, which isn't its default, and the search's trials take a coarser mesh. The other cells' meshes are about as dense. The other methods are such single points on r²SCAN's lowest structures, scaled to their own volume of Mo: PBEsol (300 eV, lengths × 0.9932) and RPBE (300 eV, lengths × 1.008). Neighbours are an element's atoms up to 1.25 times as far as its nearest. A segregation energy is a form's energy less that of the guest's lowest form in the perfect crystal, so a negative one means that the boundary binds it. Whether the guest would dissolve or precipitate isn't tested.", "known_errors": "In our tests on 14 cases in metals, twice the area moved the lowest segregation energy by 0.04 eV on average (6% of the mean size, and at most 0.20 eV), and the change in the work of separation by 0.05 eV on average (5% of the mean size, and at most 0.39 eV). Harder searches on other potentials found a form over 0.05 eV lower, in the bulk or at the boundary, in none of 40 random cases, and on the faces in 1 of 40.", "lab_check": "This sort missed its lab check, of segregation energies in metals. Differences between guests' enthalpies in one metal were off by 0.43 eV, or 139% of their measured size. The median of three of our higher-energy boundaries stood for a polycrystal. Ours is the lowest site's energy at 0 K, while a measurement is made hot, and averages over many sites.", "clean_boundary": {"method": "r²SCAN", "crystal": "bcc", "sigma": 19, "disorientation_deg": 26.53, "energy_J_m2": 2.155, "excess_volume_A": 0.3, "work_of_separation_J_m2": 4.65, "roomiest_hole_radius_A": 2.23, "roomiest_hole_radius_in_the_bulk_A": 1.76, "repeat_in_coincidence_cells": 1, "found_by": "A search of 2,052 trials on interatomic potentials, ranked by the learned PET-MAD, varied the grains' slide, the boundary's number of atoms and its repeat, at the crystal's composition. r²SCAN relaxed the lowest candidates, and this is the lowest of those that ended soundly, or the simplest that ties with it. Another form lies within 3% of its energy."}, "in_the_perfect_crystal": [{"form": "in place of Mo", "r²SCAN": {"site_without_the_guest": {"neighbours": "14 Mo at a mean 2.91 Å", "Voronoi_volume_A3": 15.6}, "guest_to_neighbours_A": {"Mo": [2.78, 2.78, 2.78, 2.78, 2.78, 2.78, 2.78, 2.78, 3.15, 3.15, 3.15, 3.15, 3.15, 3.15]}, "guest_Voronoi_volume_A3": 16.3, "largest_move_of_the_host_A": 0.05, "guest_Bader_charge_e": 1.36}}], "at_the_boundary": [{"form": "on a site of Mo, whose atom it has pushed into a hole, 1.0 Å from the plane", "such_places_per_nm2": 3.27, "r²SCAN": {"site_without_the_guest": {"neighbours": "11 Mo at a mean 2.99 Å", "Voronoi_volume_A3": 19.6}, "guest_off_that_site_A": 0.51, "guest_to_neighbours_A": {"Mo": [2.73, 3.04, 3.06, 3.12, 3.12, 3.2, 3.2, 3.21, 3.21, 3.22, 3.22, 3.35, 3.38, 3.39, 3.39, 3.4, 3.4]}, "guest_Voronoi_volume_A3": 20.8, "largest_move_of_the_host_but_for_the_pushed_atom_A": 1.34, "guest_Bader_charge_e": 1.54, "segregation_energy_eV": -1.27}}, {"form": "in place of Mo, 1.0 Å from the plane (the roomiest site)", "such_places_per_nm2": 3.27, "r²SCAN": {"site_without_the_guest": {"neighbours": "11 Mo at a mean 2.99 Å", "Voronoi_volume_A3": 19.6}, "guest_off_that_site_A": 0.47, "guest_to_neighbours_A": {"Mo": [2.67, 2.96, 2.97, 3.1, 3.1, 3.13, 3.13, 3.16, 3.17, 3.27]}, "guest_Voronoi_volume_A3": 20.7, "largest_move_of_the_host_A": 0.17, "guest_Bader_charge_e": 1.5, "segregation_energy_eV": -1.26}}, {"form": "in place of Mo, 1.1 Å from the plane", "such_places_per_nm2": 3.27, "r²SCAN": {"site_without_the_guest": {"neighbours": "11 Mo at a mean 2.92 Å", "Voronoi_volume_A3": 18.3}, "guest_off_that_site_A": 0.61, "guest_to_neighbours_A": {"Mo": [2.66, 2.89, 3.03, 3.09, 3.09, 3.13, 3.13, 3.15, 3.16, 3.21, 3.29, 3.29]}, "guest_Voronoi_volume_A3": 20.7, "largest_move_of_the_host_A": 0.4, "guest_Bader_charge_e": 1.5, "segregation_energy_eV": -1.09}}, {"form": "in place of Mo, 2.6 Å from the plane", "such_places_per_nm2": 3.27, "r²SCAN": {"site_without_the_guest": {"neighbours": "13 Mo at a mean 2.90 Å", "Voronoi_volume_A3": 16.3}, "guest_off_that_site_A": 0.59, "guest_to_neighbours_A": {"Mo": [2.66, 2.85, 3.06, 3.09, 3.09, 3.13, 3.13, 3.16, 3.17, 3.17, 3.26, 3.26]}, "guest_Voronoi_volume_A3": 20.6, "largest_move_of_the_host_A": 1.09, "guest_Bader_charge_e": 1.49, "segregation_energy_eV": -0.93}}, {"form": "in place of Mo, 2.7 Å from the plane", "such_places_per_nm2": 3.27, "r²SCAN": {"site_without_the_guest": {"neighbours": "13 Mo at a mean 2.89 Å", "Voronoi_volume_A3": 15.9}, "guest_off_that_site_A": 0.63, "guest_to_neighbours_A": {"Mo": [2.66, 2.78, 3.07, 3.07, 3.07, 3.08, 3.1, 3.1, 3.19, 3.19, 3.2, 3.2]}, "guest_Voronoi_volume_A3": 20.3, "largest_move_of_the_host_A": 1.16, "guest_Bader_charge_e": 1.47, "segregation_energy_eV": -0.42}}, {"form": "in place of Mo, 0.5 Å from the plane", "such_places_per_nm2": 3.27, "r²SCAN": {"site_without_the_guest": {"neighbours": "14 Mo at a mean 2.96 Å", "Voronoi_volume_A3": 16.9}, "guest_to_neighbours_A": {"Mo": [2.84, 2.84, 2.85, 2.88, 2.88, 2.89, 2.96, 2.99, 3.09, 3.09, 3.16, 3.16, 3.28, 3.35]}, "guest_Voronoi_volume_A3": 18.1, "largest_move_of_the_host_A": 0.15, "guest_Bader_charge_e": 1.41, "segregation_energy_eV": -0.33}}, {"form": "in place of Mo, 0.5 Å from the plane (the tightest site)", "such_places_per_nm2": 3.27, "r²SCAN": {"site_without_the_guest": {"neighbours": "11 Mo at a mean 2.75 Å", "Voronoi_volume_A3": 14.7}, "guest_to_neighbours_A": {"Mo": [2.66, 2.66, 2.67, 2.72, 2.72, 2.73, 2.75, 2.8, 2.94, 3.21, 3.21]}, "guest_Voronoi_volume_A3": 16.4, "largest_move_of_the_host_A": 0.3, "guest_Bader_charge_e": 1.22, "segregation_energy_eV": 0.66}}], "lowest_form": {"segregation_energy_eV": {"r²SCAN": -1.27, "PBEsol": -1.25, "RPBE": -1.27}, "agreement": "The methods agree on the sign. In r²SCAN, PBEsol and RPBE the boundary binds the guest. They span 0.02 eV, or 2% of the largest."}, "cohesion": {"method": "The cell is parted at the weakest cut that was found for the clean boundary (others may be as weak) by 13 Å of vacuum, with a dipole correction, and relaxed. The change in the work of separation is the guest's energy on the faces less that in its lowest form at the boundary (Rice and Wang's measure), so a positive one strengthens it and a negative one embrittles it. This is ideal brittle parting, with no plasticity, and it matters only as far as the guest gathers there. r²SCAN relaxed 4 of the potential's forms on the faces.", "lab_check": "This sort passed its lab check, of the sign of a guest's effect on cohesion in metals. Most of those measurements are loose, and the size of the change is unchecked.", "with_the_guest_in_its_lowest_form_on_or_just_under_either_face": {"form": "in place of Mo, in the outermost plane of a face", "r²SCAN": {"site_without_the_guest": {"neighbours": "5 Mo at a mean 2.67 Å"}, "guest_off_that_site_A": 0.48, "guest_to_neighbours_A": {"Mo": [2.86, 2.91, 2.91, 2.92, 3.21, 3.21, 3.24, 3.24, 3.39]}, "largest_move_of_the_host_A": 0.08, "guest_Bader_charge_e": 1.35, "change_in_work_function_eV": -0.16, "segregation_energy_eV": -1.76}, "change_in_work_of_separation_eV_per_guest": {"r²SCAN": -0.49, "PBEsol": -0.47, "RPBE": -0.33}, "at_this_coverage": {"r²SCAN": {"J_m2": -0.13, "percent_of_the_clean_work": -2.8}}, "agreement": "The methods agree on the sign. In r²SCAN, PBEsol and RPBE it lowers the work of separation of the boundary. They span 0.16 eV, or 33% of the largest."}, "with_the_guest_left_where_that_cut_finds_it": {"form": "added, 0.5 Å beneath the outermost plane of a face, though open to the vacuum, on a site of Mo, whose atom it has pushed out", "r²SCAN": {"site_without_the_guest": {"neighbours": "8 Mo at a mean 2.81 Å"}, "guest_off_that_site_A": 0.5, "guest_to_neighbours_A": {"Mo": [2.85, 2.91, 2.91, 2.93, 3.02, 3.03, 3.12, 3.16, 3.19, 3.23, 3.46]}, "largest_move_of_the_host_but_for_the_pushed_atom_A": 0.44, "guest_Bader_charge_e": 1.43, "change_in_work_function_eV": 0.08, "segregation_energy_eV": -0.87}, "change_in_work_of_separation_eV_per_guest": {"r²SCAN": 0.4, "PBEsol": 0.44, "RPBE": 0.45}, "at_this_coverage": {"r²SCAN": {"J_m2": 0.1, "percent_of_the_clean_work": 2.3}}, "agreement": "The methods agree on the sign. In r²SCAN, PBEsol and RPBE it raises the work of this parting, which isn't the easiest. They span 0.05 eV, or 11% of the largest."}}, "structure": {"about": "The lowest form at the boundary, relaxed in r²SCAN, in Å, from the guest outwards. The boundary is normal to z.", "cell": [[4.456, 6.867, 0.0], [-4.456, 6.867, 0.0], [0.0, 0.0, 28.196]], "atoms": "Sc 0.00 0.00 0.00; Mo 0.00 -2.73 0.00; Mo 0.00 2.50 -1.73; Mo 0.00 2.52 1.73; Mo 2.12 2.29 0.00; Mo -2.12 2.29 0.00; Mo -2.17 0.35 -2.33; Mo 2.17 0.35 -2.33; Mo 2.17 0.38 2.33; Mo -2.17 0.38 2.33; Mo 3.22 0.01 0.00; Mo -3.22 0.01 0.00; Mo 0.00 -1.80 2.82; Mo 0.00 -1.84 -2.83; Mo -2.17 -2.17 1.43; Mo 2.18 -2.17 1.43; Mo 2.18 -2.19 -1.43; Mo -2.18 -2.19 -1.43; Mo 0.00 0.69 -3.78; Mo 0.00 0.74 3.77; Mo 0.00 4.42 0.00; Mo 0.00 -4.55 1.67; Mo 0.00 -4.57 -1.68; Mo 2.23 2.84 -3.28; Mo -2.23 2.84 -3.28; Mo 2.23 2.88 3.28; Mo -2.23 2.88 3.28; Mo -2.22 -1.45 4.36; Mo 2.22 -1.45 4.36; Mo 2.22 -1.50 -4.36; Mo -2.22 -1.50 -4.36; Mo 0.00 3.21 -4.81; Mo 0.00 5.06 -2.81; Mo 0.00 3.27 4.81; Mo 0.00 5.11 2.79; Mo 2.22 1.03 -5.33; Mo -2.22 1.03 -5.33; Mo 2.22 1.09 5.33; Mo -2.22 1.09 5.33; Mo 0.00 -1.08 5.83; Mo 0.00 -1.14 -5.84; Mo 0.00 -3.63 4.79; Mo 0.00 -3.68 -4.79; Mo 0.00 1.45 6.82; Mo 0.00 1.38 -6.84; Mo 0.00 -6.15 3.78; Mo 0.00 -6.20 -3.78; Mo 2.23 -3.24 6.34; Mo -2.23 -3.24 6.34; Mo 2.23 -3.31 -6.33; Mo -2.23 -3.31 -6.33; Mo 2.23 -0.78 -7.37; Mo -2.23 -0.78 -7.37; Mo 2.23 -0.70 7.38; Mo -2.23 -0.70 7.38; Mo 0.00 5.73 -5.84; Mo 0.00 5.79 5.82; Mo 0.00 -2.88 7.85; Mo 0.00 -2.95 -7.86; Mo 0.00 -5.42 6.82; Mo 0.00 -5.49 -6.83; Mo 0.00 3.92 -7.87; Mo 0.00 3.99 7.86; Mo -2.23 1.74 -8.36; Mo 2.23 1.74 -8.36; Mo 2.23 1.82 8.36; Mo -2.23 1.82 8.36; Mo 0.00 -0.34 8.88; Mo 0.00 -0.42 -8.91; Mo 2.23 -2.50 9.40; Mo -2.23 -2.50 9.40; Mo 2.23 -2.59 -9.38; Mo -2.23 -2.59 -9.38; Mo 0.00 2.16 9.82; Mo 0.00 2.09 -9.85; Mo 2.23 -0.07 -10.43; Mo -2.23 -0.06 -10.43; Mo 2.23 0.03 10.44; Mo -2.23 0.03 10.44; Mo 0.00 -4.70 9.82; Mo 0.00 -4.77 -9.85; Mo 0.00 6.45 -8.90; Mo 0.00 6.52 8.88; Mo 0.00 -2.11 10.91; Mo 0.00 -2.22 -10.92; Mo 2.23 2.43 -11.33; Mo -2.23 2.43 -11.33; Mo 2.23 2.52 11.32; Mo -2.23 2.52 11.32; Mo 0.00 4.65 -10.92; Mo 0.00 4.76 10.91; Mo 0.00 0.37 11.96; Mo 0.00 0.29 -12.01; Mo -2.23 -1.82 -12.44; Mo 2.23 -1.82 -12.44; Mo 2.23 -1.68 12.50; Mo -2.23 -1.68 12.50; Mo 0.00 2.89 12.68; Mo 0.00 2.79 -12.76; Mo 0.00 -3.98 12.68; Mo 0.00 -4.07 -12.76; Mo 0.00 -6.49 11.96; Mo 0.00 -6.58 -12.01; Mo 2.23 0.59 -13.60; Mo -2.23 0.59 -13.60; Mo 0.00 -1.54 14.07; Mo 2.23 3.15 14.06; Mo -2.23 3.15 14.06; Mo 0.00 5.33 14.07"}, "run_times": ["relaxations with the learned potential PET-MAD, which propose the guest's sites, 3 runs (108 to 128 atoms): 83 to 170 s each on 16 vCPUs (AMD EPYC).", "r²SCAN relaxation, 23 runs (107 to 129 atoms): 177 to 1,985 s each on 8 vCPUs (AMD EPYC, AMD EPYC 9755, Intel Xeon, Intel Xeon Platinum 8488C).", "r²SCAN single point, with a search for lower electronic states, in the DFT code, 9 runs (108 to 128 atoms): 340 to 1,022 s each on 16 vCPUs (AMD EPYC, AMD EPYC 9755, Intel Xeon, Intel Xeon 6975P-C).", "r²SCAN single point, with a search for lower electronic states, in the DFT code, 2 runs (108 to 128 atoms): 33 to 53 s each on one H200.", "PBEsol stresses of the perfect crystal, for its lattice, in the DFT code (1 atoms): 5 s on 16 vCPUs (AMD EPYC).", "PBEsol single point, with a search for lower electronic states, in the DFT code (128 atoms): 28 s on one H200.", "PBEsol single point, with a search for lower electronic states, in the DFT code (128 atoms): 144 s on 16 vCPUs (AMD EPYC).", "RPBE stresses of the perfect crystal, for its lattice, in the DFT code (1 atoms): 4 s on 16 vCPUs (AMD EPYC).", "RPBE single point, with a search for lower electronic states, in the DFT code (128 atoms): 20 s on one H200.", "RPBE single point, with a search for lower electronic states, in the DFT code (128 atoms): 100 s on 16 vCPUs (AMD EPYC).", "PBEsol single point, with a search for lower electronic states, in the DFT code, 5 runs (108 to 109 atoms): 407 to 1,043 s each on 8 vCPUs (AMD EPYC, AMD EPYC 9755, Intel Xeon, Intel Xeon 6975P-C).", "RPBE single point, with a search for lower electronic states, in the DFT code, 5 runs (108 to 109 atoms): 479 to 946 s each on 8 vCPUs (AMD EPYC, AMD EPYC 9755, Intel Xeon, Intel Xeon 6975P-C).", "r²SCAN single point, with a search for lower electronic states, in the DFT code, 2 runs (108 to 109 atoms): 60 s each on one H100."]}